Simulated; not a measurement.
{"material": "Pm-3m PrHg(100) on I-4 Cu₂ZnSnS₄(100)", "family": "metals on semiconductors and insulators", "design": {"substrate": "Cu2ZnSnS4", "film": "PrHg", "fit": 1}, "method": "One abrupt interface between two stoichiometric slabs in vacuum, at 0 K, with the film strained to the substrate. Indices are on the axes of each space group's standard setting. Each crystal was relaxed beforehand in r²SCAN+rVV10 in VASP. The learned potential PET-MAD ranked its faces and endings, and with D3 chose the arrangement, and but for magnetic metals and some other magnets set the film's thinning and inner displacements and each slab's far face, which DFT holds as they are. r²SCAN+rVV10 in our DFT code (PAW, 480 eV, dipole correction) relaxed up to 6 Å on each side of the interface, and the same atoms of each slab alone, for up to three pairs of endings. The values are those of the pair with the highest work of separation less the cost of its two cuts, which is the potential's less what the bare slabs gain in DFT. Band edges are those of the unstrained bulk crystals in HSE06, plus any spin–orbit shift from r²SCAN in VASP, lined up by the atoms' potentials in each slab's middle, and followed to the interface along any field there.", "check_against_measurements": {"summary": "The barriers were compared with published measurements on 249 pairs, whatever face was measured and with a pair's two barriers related by its measured gap, and were 0.45 eV off for electrons and 0.53 for holes (root mean square), with the largest misses on wide gaps. Their differences between two substrates under one metal beat predicting none, though for electrons only narrowly without the gaps of over 5 eV, but those between two metals on one substrate didn't: they were 0.44 eV off against 0.38, though 70% of those measured at 0.2 eV or more had the right sign. The works were compared with those of 62 pairs, mostly from liquid drops on ceramics or glass and then raised by 28% (the median by which the solid metals' calculated surface energies exceed their liquids' measured surface tensions), and were 0.76 J/m² too high on average, most of all on nitrides, SiC and diamond, and their differences were worse than predicting none (1.04 against 0.54 J/m²). The dipole is unchecked. Where two metals' barriers were calculated to differ by 0.65 eV or more, the measured difference was typically a third of that, so a ranking of metals is the calculation's, and may not hold in real contacts. The 25 electron barriers that were calculated at 0.6 eV or less, with 1.5 eV or more for holes, were 0.5 eV too low on average. About a fifth of the library was added after this comparison: most of its magnets, ordered alloys and semimetals, every crystal of over 24 atoms, and those with Pr, Nd or a noble gas. Eleven electron barriers with those metals, seven of them Cr's, were then 0.77 eV off, or 0.43 without Cr on BN, which was 2.2 eV too low. Three more were stopped unfinished.", "properties": {"electron barrier": {"bar": "missed, with an error in a change of substrate of 0.63 eV, against a bar of 0.40 and 1.31 for predicting no change", "least_change_taken_as_resolved": "0.65 eV"}, "hole barrier": {"bar": "missed, with an error in a change of substrate of 0.80 eV, against a bar of 0.40 and 1.71 for predicting no change", "least_change_taken_as_resolved": "0.8 eV"}}, "failed": {"a barrier's change between two metals on one substrate": "an error of 0.44 eV, against a bar of 0.40 and 0.38 for predicting no change", "work of separation": "an error in a change of 1.04 J/m², against a bar of 0.45 and 0.54 for predicting no change"}}, "warnings": ["The 4f electrons of Pr are held in the core, as for a trivalent atom, by pslibrary's PAW files with an added f projector that was set by agreement with VASP.", "Nothing tests how far the two crystals would react in time, or whether this interface could be grown. Other faces, endings or oxygen contents can give very different values."], "caution": "Some of these results are doubtful; see the notes after them.", "substrate": {"formula": "Cu2ZnSnS4", "space_group": "I-4", "lattice_lengths_A": [5.396, 5.396, 10.769], "face": "(100)", "cells_in_the_ending": 1, "outer_planes_before_relaxing": "S₂, Cu₂ZnSn at 1.4 Å, S₄ at 2.8 Å (the cut goes through a plane of S₄, and leaves it partly filled, with S₂)", "on_the_relaxed_bare_face": "each element's outermost atom lies at a depth of 0.0 Å for S, 1.2 Å for Sn, 1.4 Å for Zn and 1.6 Å for Cu", "hse06_gap_eV": 1.33, "r2scan_rvv10_gap_without_spin_orbit_coupling_eV": 0.49, "spin_orbit_coupling_included": true, "bare_ionisation_energy_eV": 5.66, "bare_electron_affinity_eV": 4.33}, "film": {"formula": "PrHg", "space_group": "Pm-3m", "lattice_lengths_A": [3.825, 3.825, 3.825], "face": "(100)", "cells_in_the_ending": 1, "outer_planes_before_relaxing": "Pr, Hg at 1.9 Å", "on_the_relaxed_bare_face": "each element's outermost atom lies at a depth of 0.0 Å for Pr and 1.7 Å for Hg", "note": "The lattice lengths are the unstrained crystal's, and the bare levels the strained film's.", "bare_work_function_eV": 3.17}, "fit": "4 cells of PrHg(100) on 1 of Cu₂ZnSnS₄(100), with [011] along [010], in 58.1 Å² and 104 atoms; the film is strained by −0.2% and −0.5% in the plane and +0.6% along its normal", "values": {"electron_barrier_eV": 0.23, "hole_barrier_eV": 1.1, "work_of_separation_J_per_m2": 3.11, "shortest_distance_across_A": 2.78, "interface_dipole_eV": -1.4}, "standard_errors": {"electron_barrier_eV": 0.2, "hole_barrier_eV": 0.2, "interface_dipole_eV": 0.2}, "definitions": {"electron_barrier_eV": "The substrate's conduction edge less the Fermi level.", "hole_barrier_eV": "The Fermi level less the substrate's valence edge.", "work_of_separation_J_per_m2": "The energy to part the interface into two relaxed slabs, with the film still strained.", "shortest_distance_across_A": "The shortest distance between an atom of the substrate and one of the film.", "interface_dipole_eV": "How far joining raises the film's levels against the substrate's, from where a common vacuum level puts them.", "standard_errors": "Rough allowances for tied endings, a field in a slab, charge in r²SCAN's bands or a semimetal's gap on the k-mesh. They aren't statistical, and leave out the method's own error."}, "search": ["the learned potential PET-MAD, with D3's dispersion, relaxed 32 placings of 4 pairs of endings, and has a work of separation of 3.12 J/m² for this one", "Cu₂ZnSnS₄ ends, before relaxing and in one cell of its face, in S₂, Cu₂ZnSn at 1.4 Å, S₄ at 2.8 Å (the cut goes through a plane of S₄, and leaves it partly filled, with S₂)", "PrHg ends, before relaxing and in one cell of its face, in Pr, Hg at 1.9 Å", "the potential has no spin, and was given La in place of Pr"], "other_endings": [], "bonding": "shortest distance across 2.78 Å (Pr–S, the film's atom first); contacts within 1.17 times their covalent radii and 0.7 Å of both atoms' shortest: Pr–S 20.7 per nm² at 2.78–3.26 Å, Pr–Cu 10.3 per nm² at 3.00–3.29 Å, Pr–Sn 6.9 per nm² at 3.23–3.51 Å", "structure": {"cell_A": [[5.396, 0.0, 0.0], [0.0, 10.769, 0.0], [0.0, 0.0, 51.84]], "symbols": "S S Cu Cu Zn Sn S S S S Cu Cu Zn Sn S S S S Cu Cu Zn Sn S S S S Cu Cu Zn Sn S S S S Cu Cu Zn Sn S S S S Cu Cu Zn Sn S S S S Cu Cu Zn Sn S S S S Cu Cu Zn Sn S S S S Cu Cu Zn Sn S S Hg Pr Hg Pr Hg Pr Hg Pr Hg Pr Hg Pr Hg Pr Hg Pr Hg Pr Hg Pr Hg Pr Hg Pr Hg Pr Hg Pr Hg Pr Hg Pr", "substrate_atoms": 72, "positions_from_the_learned_potential_A": [[3.37, 6.27, 6.65], [1.84, 4.8, 6.55], [0.35, 10.39, 8.53], [2.26, 3.33, 8.14], [5.39, 5.52, 7.94], [2.12, 8.34, 7.76], [1.5, 1.41, 9.07], [4.07, 4.08, 9.22], [4.01, 9.3, 9.24], [1.25, 6.74, 9.45], [2.71, 5.37, 10.54], [5.34, 8.12, 10.69], [2.77, 10.75, 10.53], [0.04, 2.68, 10.63], [4.07, 6.67, 11.89], [1.29, 9.52, 11.9], [1.46, 4.08, 12.0], [4.01, 1.29, 12.02], [5.4, 0.0, 13.3], [2.7, 2.69, 13.3], [5.4, 5.38, 13.3], [2.7, 8.08, 13.3], [1.39, 1.3, 14.57], [3.97, 4.08, 14.6], [4.13, 9.47, 14.69], [1.31, 6.68, 14.73], [2.7, 5.38, 16.0], [5.4, 8.08, 16.0], [2.7, 0.0, 16.0], [5.4, 2.69, 16.0], [4.09, 6.68, 17.27], [1.27, 9.47, 17.3], [1.43, 4.08, 17.39], [4.0, 1.3, 17.42], [5.4, 0.0, 18.69], [2.7, 2.69, 18.69], [5.4, 5.38, 18.69], [2.7, 8.08, 18.69], [1.39, 1.3, 19.96], [3.97, 4.08, 20.0], [4.13, 9.47, 20.09], [1.31, 6.68, 20.12], [2.7, 5.38, 21.39], [5.4, 8.08, 21.39], [2.7, 0.0, 21.39], [5.4, 2.69, 21.39], [4.09, 6.68, 22.66], [1.27, 9.47, 22.7], [1.43, 4.08, 22.79], [4.0, 1.3, 22.82], [5.4, 0.0, 24.09], [2.7, 2.69, 24.09], [5.4, 5.38, 24.09], [2.7, 8.08, 24.09], [1.37, 1.28, 25.38], [3.93, 4.18, 25.26], [4.12, 9.45, 25.56], [1.24, 6.72, 25.56], [2.57, 5.28, 26.71], [5.3, 8.05, 27.0], [2.53, 10.69, 26.82], [4.97, 2.47, 26.72], [4.02, 6.37, 28.12], [1.56, 9.15, 28.37], [1.51, 3.6, 27.96], [4.41, 0.34, 28.6], [1.2, 0.46, 29.6], [3.05, 2.12, 28.64], [0.76, 5.72, 28.39], [3.89, 8.68, 29.33], [4.01, 3.38, 30.43], [1.31, 6.15, 30.59], [1.25, 6.1, 45.29], [3.95, 6.1, 43.47], [1.25, 6.11, 41.48], [3.94, 6.11, 39.46], [1.25, 6.11, 37.54], [3.96, 6.1, 35.55], [1.27, 6.1, 33.74], [4.0, 6.09, 31.4], [1.25, 0.72, 45.29], [3.95, 0.72, 43.47], [1.25, 0.73, 41.48], [3.94, 0.73, 39.46], [1.25, 0.73, 37.54], [3.93, 0.7, 35.49], [1.23, 0.79, 33.43], [3.92, 0.65, 31.39], [3.95, 8.79, 45.29], [1.25, 8.79, 43.47], [3.95, 8.81, 41.48], [1.25, 8.8, 39.46], [3.94, 8.8, 37.54], [1.23, 8.84, 35.5], [3.91, 8.74, 33.56], [1.22, 8.89, 31.45], [3.95, 3.41, 45.29], [1.25, 3.41, 43.47], [3.95, 3.42, 41.48], [1.25, 3.42, 39.46], [3.94, 3.42, 37.54], [1.25, 3.37, 35.48], [3.94, 3.44, 33.66], [1.31, 3.25, 31.07]], "relaxed_positions_A": [[3.37, 6.27, 6.65], [1.84, 4.8, 6.55], [0.35, 10.39, 8.53], [2.26, 3.33, 8.14], [5.39, 5.52, 7.94], [2.12, 8.34, 7.76], [1.5, 1.41, 9.07], [4.07, 4.08, 9.22], [4.01, 9.3, 9.24], [1.25, 6.74, 9.45], [2.71, 5.37, 10.54], [5.34, 8.12, 10.69], [2.77, 10.75, 10.53], [0.04, 2.68, 10.63], [4.07, 6.67, 11.89], [1.29, 9.52, 11.9], [1.46, 4.08, 12.0], [4.01, 1.29, 12.02], [5.4, 0.0, 13.3], [2.7, 2.69, 13.3], [5.4, 5.38, 13.3], [2.7, 8.08, 13.3], [1.39, 1.3, 14.57], [3.97, 4.08, 14.6], [4.13, 9.47, 14.69], [1.31, 6.68, 14.73], [2.7, 5.38, 16.0], [5.4, 8.08, 16.0], [2.7, 0.0, 16.0], [5.4, 2.69, 16.0], [4.09, 6.68, 17.27], [1.27, 9.47, 17.3], [1.43, 4.08, 17.39], [4.0, 1.3, 17.42], [5.4, 0.0, 18.69], [2.7, 2.69, 18.69], [5.4, 5.38, 18.69], [2.7, 8.08, 18.69], [1.39, 1.3, 19.96], [3.97, 4.08, 20.0], [4.13, 9.47, 20.09], [1.31, 6.68, 20.12], [2.7, 5.38, 21.39], [5.4, 8.08, 21.39], [2.7, 0.0, 21.39], [5.4, 2.69, 21.39], [4.09, 6.68, 22.66], [1.27, 9.47, 22.7], [1.43, 4.08, 22.79], [4.0, 1.3, 22.82], [5.4, 0.0, 24.09], [2.7, 2.69, 24.09], [5.4, 5.38, 24.09], [2.7, 8.08, 24.09], [1.36, 1.29, 25.41], [3.94, 4.16, 25.27], [4.1, 9.46, 25.56], [1.25, 6.72, 25.54], [2.57, 5.26, 26.69], [5.31, 8.02, 26.97], [2.51, 10.69, 26.86], [4.99, 2.49, 26.8], [4.01, 6.4, 28.1], [1.49, 9.14, 28.38], [1.5, 3.65, 28.02], [4.34, 0.28, 28.63], [1.16, 0.5, 29.66], [3.01, 2.11, 28.66], [0.79, 5.81, 28.39], [3.8, 8.65, 29.4], [4.0, 3.38, 30.42], [1.29, 6.2, 30.58], [1.23, 6.09, 44.99], [3.93, 6.09, 43.17], [1.23, 6.11, 41.18], [3.93, 6.1, 39.17], [1.23, 6.1, 37.24], [3.94, 6.13, 35.34], [1.26, 6.06, 33.64], [3.97, 6.07, 31.34], [1.23, 0.71, 44.99], [3.93, 0.71, 43.17], [1.23, 0.72, 41.18], [3.93, 0.72, 39.17], [1.23, 0.72, 37.24], [3.91, 0.67, 35.28], [1.19, 0.85, 33.41], [3.89, 0.74, 31.42], [3.93, 8.78, 44.99], [1.23, 8.79, 43.17], [3.93, 8.8, 41.18], [1.23, 8.8, 39.17], [3.93, 8.8, 37.24], [1.22, 8.85, 35.31], [3.89, 8.75, 33.41], [1.18, 8.89, 31.48], [3.93, 3.4, 44.99], [1.23, 3.4, 43.17], [3.93, 3.41, 41.18], [1.23, 3.41, 39.17], [3.93, 3.41, 37.24], [1.23, 3.38, 35.29], [3.92, 3.45, 33.56], [1.28, 3.37, 31.16]], "largest_force_eV_per_A": 0.019}, "notes_on_the_results": {"known_limit": "Against measurements of liquid metals on crystals with a gap, this method's works of separation did worse than predicting no change. They are those of ideal, clean faces, and can be many times the measured ones, above all on diamond, SiC and nitrides. Our DFT code often warns that a k-mesh, which is shifted off Γ, lacks the crystal's symmetry. For 107 bulk crystals with that warning, the HSE06 gaps were within 0.1 eV of VASP's. Its effect on the slabs is untested. ", "warnings": ["Cu₂ZnSnS₄'s bare levels, and so the dipole, are those of its partly filled plane, and may be far from a real surface's. So may the line-up, where the crystals hardly bond.", "The Fermi level has reached r²SCAN's own conduction band, whose carriers hold it back, so the barriers are less sure. The edges are read just behind the relaxed atoms.", "The joined cell has rearranged, moving an atom of Zn in Cu₂ZnSnS₄ by 1.4 Å, and another search could end elsewhere.", "The crystals have begun to react or mix, and the values include that. These atoms have lost at least half of their shortest bonds to their own crystal, and are bonded to the other: 1 S of Cu₂ZnSnS₄ (from Zn to Pr) and 1 S of Cu₂ZnSnS₄ (from Sn to Pr)."]}, "run_times": ["structure search with the learned potential PET-MAD and D3 (104 atoms): 335 s on 16 vCPUs (AMD EPYC).", "r²SCAN+rVV10 potentials and edges of a bulk crystal in our DFT code (8 atoms): 14 s on 16 vCPUs (AMD EPYC).", "HSE06 band edges of a bulk crystal in our DFT code (8 atoms): 19 s on 16 vCPUs (AMD EPYC).", "r²SCAN+rVV10 relaxation of a slab in our DFT code, 2 runs (72 to 104 atoms): 91 to 1,800 s each on 16 vCPUs (AMD EPYC).", "r²SCAN+rVV10 single point of a slab in our DFT code, 2 runs (72 to 104 atoms): 144 to 289 s each on 16 vCPUs (AMD EPYC).", "r²SCAN+rVV10 relaxation of a slab in our DFT code (32 atoms): 103 s on 16 vCPUs (AMD EPYC).", "r²SCAN+rVV10 single point of a slab in our DFT code (32 atoms): 128 s on 16 vCPUs (AMD EPYC)."]}